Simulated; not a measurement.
{"formula": "AgNb3Se6", "space_group": "P6_3/mcm", "property": "magnetic ground state among collinear orders", "method": {"name": "r²SCAN", "program": "dft", "known_error": "On metals with no moment on V to Ni or in an f shell in our tests, it told rightly whether a magnet has a net moment or is an antiferromagnet in 4 of 7, gave moments to 7 of 18 that have no magnetic order, and made weak magnets' moments several times too large. Its competing phases and elements may have used any of our builds. Put on one zero, their energies agreed within 0.13 meV per atom in nine of ten, but about one magnetic run in fifty ended in another state."}, "notes": ["The moments are spins alone, and a site's is that within a sphere whose radius is about 0.4 of its atom's shortest bond.", "A label such as Nb1 counts that element's sites, in the structure's order."], "caution": "Some of these results are doubtful; see the notes after them.", "structure": {"cell": {"a": 6.09, "c": 14.066}, "sites": [["Ag", "2b", 0, 0, 0], ["Nb", "2a", 0, 0, 0.25], ["Nb", "4c", "1/3", "2/3", 0.25], ["Se", "12k", 0.3394, 0, 0.1328]], "relaxed_in": "r²SCAN", "starting_structure": "a guess, made by putting other elements into another crystal's structure, and relaxing or resizing it with learned potentials"}, "values": {"magnetic_order": "antiferromagnetic", "kind_of_order_is_decided_in_this_method": true, "net_moment_μB_per_formula_unit": 0.0, "site_moments_μB": {"Nb1": [0.36, -0.36], "Nb2": [0.1, -0.1]}, "list_of_orders": [{"order": "the ground state's order (spins opposed in 2/3 of the Nb1–Nb1 pairs at 6.09 Å and none at 7.02 Å)", "energy_meV_per_magnetic_atom": -5.9}, {"order": "spins opposed in 2/3 of the Nb1–Nb1 pairs at 6.09 Å and all at 7.02 Å", "energy_meV_per_magnetic_atom": -3.8}, {"order": "spins opposed in 2/3 of the Nb1–Nb1 pairs at 6.09 Å and half at 7.02 Å", "energy_meV_per_magnetic_atom": -3.8}, {"order": "no moments", "energy_meV_per_magnetic_atom": 0}]}, "ground_state": {"method": "r²SCAN", "program": "dft", "energy_above_hull_meV_per_atom": 18}, "notes_on_the_results": {"notes": ["By their coarse meshes of k-points, the list's energies can be several meV off.", "Spins are opposed in 2/3 of the Nb1–Nb1 pairs at 6.09 Å and in none at 7.03 Å. The spins form alternating (100) layers, 5.3 Å apart. Only some starts reach its moments, and DFT often gives such a metal moments that the real one lacks, so this one's may not be real.", "This is the lowest state found from 25 collinear starts. The list's distances and energies, per magnetic atom, are from rougher runs with fewer k-points, on the structure relaxed from parallel spins. With the two compared states relaxed and with the full k-points, this state lies 11.4 meV per magnetic atom below the state without moments. The list leaves out further states, from +3.8 up. The atoms that count as magnetic here are 1/3 of the Nb.", "In its magnetic order, a distortion shifts atoms by up to 0.02 Å, which is averaged out in the structure that is given."]}}